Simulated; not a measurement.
{"series": "Ordered monolayers: R–PO(OH)₂ → RPO₃H* + H*; bare rutile SnO₂(110); 3.11 molecules per nm²", "what_changes": "the tail", "about": "These values are gathered from the members' own records, and the series may have further members that aren't given here. A pair of members is compared in the methods that have both. The methods disagree on it if two put it in opposite orders, each by more than any stated margin, and it's otherwise too close to tell if one is within that margin. Signs are counted likewise. A percentage is null where the mean size is within the margin. Agreement between methods doesn't show that they're right.", "quantities": [{"quantity": "the energy of the equation, per molecule, in eV", "methods_and_checks": ["Plane-wave PAW DFT in VASP 6.6.1, at 0 K with no vibrations. rev-vdW-DF2 relaxed the structures, and r²SCAN+rVV10, optB88-vdW and BEEF-vdW are single points on those. These calculations missed our marks against measured monolayers, as their changes of work function are off by 69 to 87%, mostly too negative, and their energies are unchecked. A second, harder search of 55 random layers found a packing over 0.1 eV lower for 3 of them, by up to 0.3 eV (16%). It moved their changes of work function, which depend strongly on the packing, by about 0.14 eV (12%) on average, and by up to 1.6 eV."], "members": [{"member": "R = ethyl", "note": "A proton has passed between the cell's heads, which hold 0 and 2 acidic H, so the equation gives only their average form.", "rev-vdW-DF2": -3.36, "r²SCAN+rVV10": -3.81, "optB88-vdW": -3.56, "BEEF-vdW": -2.8}, {"member": "R = butyl", "note": "A proton has passed between the cell's heads, which hold 0 and 2 acidic H, so the equation gives only their average form.", "rev-vdW-DF2": -3.51, "r²SCAN+rVV10": -3.95, "optB88-vdW": -3.77, "BEEF-vdW": -2.96}, {"member": "R = 1H,1H,2H,2H-perfluorohexyl", "note": "A proton has passed between the cell's heads, which hold 0 and 2 acidic H, so the equation gives only their average form.", "rev-vdW-DF2": -3.59, "r²SCAN+rVV10": -4.17, "optB88-vdW": -4.01, "BEEF-vdW": -3.1}, {"member": "R = pentafluorophenyl", "note": "Protons moved as it relaxed. In each cell the molecules have given 3 to the face, where by the equation they give 2. The values are of the relaxed structure.", "rev-vdW-DF2": -3.49, "r²SCAN+rVV10": -4.01, "optB88-vdW": -3.81, "BEEF-vdW": -2.98}, {"member": "R = phenyl", "note": "A proton has passed between the cell's heads, which hold 0 and 2 acidic H, so the equation gives only their average form.", "rev-vdW-DF2": -3.5, "r²SCAN+rVV10": -3.97, "optB88-vdW": -3.75, "BEEF-vdW": -2.93}, {"member": "R = benzyl", "note": "A proton has passed between the cell's heads, which hold 0 and 2 acidic H, so the equation gives only their average form.", "rev-vdW-DF2": -3.54, "r²SCAN+rVV10": -4.0, "optB88-vdW": -3.82, "BEEF-vdW": -2.94}, {"member": "R = octyl", "note": "A proton has passed between the cell's heads, which hold 0 and 2 acidic H, so the equation gives only their average form.", "rev-vdW-DF2": -3.83, "r²SCAN+rVV10": -4.28, "optB88-vdW": -4.23, "BEEF-vdW": -3.22}, {"member": "R = 1H,1H,2H,2H-perfluorodecyl", "note": "A proton has passed between the cell's heads, which hold 0 and 2 acidic H, so the equation gives only their average form.", "rev-vdW-DF2": -3.78, "r²SCAN+rVV10": -4.32, "optB88-vdW": -4.34, "BEEF-vdW": -3.43}, {"member": "R = 11-aminoundecyl", "note": "A proton has passed between the cell's heads, which hold 0 and 2 acidic H, so the equation gives only their average form.", "rev-vdW-DF2": -4.19, "r²SCAN+rVV10": -4.65, "optB88-vdW": -4.72, "BEEF-vdW": -3.46}, {"member": "R = 11-hydroxyundecyl", "note": "A proton has passed between the cell's heads, which hold 0 and 2 acidic H, so the equation gives only their average form.", "rev-vdW-DF2": -4.18, "r²SCAN+rVV10": -4.65, "optB88-vdW": -4.7, "BEEF-vdW": -3.46}, {"member": "R = undec-10-enyl", "note": "A proton has passed between the cell's heads, which hold 0 and 2 acidic H, so the equation gives only their average form.", "rev-vdW-DF2": -4.06, "r²SCAN+rVV10": -4.51, "optB88-vdW": -4.55, "BEEF-vdW": -3.4}, {"member": "R = undecyl", "note": "A proton has passed between the cell's heads, which hold 0 and 2 acidic H, so the equation gives only their average form.", "rev-vdW-DF2": -4.08, "r²SCAN+rVV10": -4.53, "optB88-vdW": -4.57, "BEEF-vdW": -3.41}, {"member": "R = 12,12,12-trifluorododecyl", "note": "A proton has passed between the cell's heads, which hold 0 and 2 acidic H, so the equation gives only their average form.", "rev-vdW-DF2": -4.2, "r²SCAN+rVV10": -4.68, "optB88-vdW": -4.77, "BEEF-vdW": -3.55}, {"member": "R = biphenyl-4-yl", "note": "A proton has passed between the cell's heads, which hold 0 and 2 acidic H, so the equation gives only their average form.", "rev-vdW-DF2": -3.81, "r²SCAN+rVV10": -4.3, "optB88-vdW": -4.19, "BEEF-vdW": -3.22}, {"member": "R = dodecyl", "note": "A proton has passed between the cell's heads, which hold 0 and 2 acidic H, so the equation gives only their average form.", "rev-vdW-DF2": -4.17, "r²SCAN+rVV10": -4.62, "optB88-vdW": -4.7, "BEEF-vdW": -3.48}, {"member": "R = octadecyl", "note": "A proton has passed between the cell's heads, which hold 0 and 2 acidic H, so the equation gives only their average form.", "rev-vdW-DF2": -4.67, "r²SCAN+rVV10": -5.12, "optB88-vdW": -5.42, "BEEF-vdW": -3.86}], "agreement": {"margin": 0.1, "all methods": {"on_each_member's_sign": {"agree": 16, "disagree": 0}, "on_each_pair's_order": {"agree": 89, "disagree": 0, "too_close_to_tell": 31}}, "r²SCAN+rVV10 against rev-vdW-DF2": {"on_each_member's_sign": {"agree": 16, "disagree": 0}, "on_each_pair's_order": {"agree": 98, "disagree": 0, "too_close_to_tell": 22}, "mean_difference": -0.476, "mean_absolute_difference_as_percent_of_the_mean_size": 12.3, "mean_absolute_difference_in_changes_between_members_as_percent_of_their_mean_size": 9.5}, "optB88-vdW against rev-vdW-DF2": {"on_each_member's_sign": {"agree": 16, "disagree": 0}, "on_each_pair's_order": {"agree": 98, "disagree": 0, "too_close_to_tell": 22}, "mean_difference": -0.434, "mean_absolute_difference_as_percent_of_the_mean_size": 11.2, "mean_absolute_difference_in_changes_between_members_as_percent_of_their_mean_size": 40.8}, "BEEF-vdW against rev-vdW-DF2": {"on_each_member's_sign": {"agree": 16, "disagree": 0}, "on_each_pair's_order": {"agree": 89, "disagree": 0, "too_close_to_tell": 31}, "mean_difference": 0.61, "mean_absolute_difference_as_percent_of_the_mean_size": 15.8, "mean_absolute_difference_in_changes_between_members_as_percent_of_their_mean_size": 29.9}}}, {"quantity": "the change of work function, in eV", "methods_and_checks": ["Plane-wave PAW DFT in VASP 6.6.1, at 0 K with no vibrations. rev-vdW-DF2 relaxed the structures, and r²SCAN+rVV10, optB88-vdW and BEEF-vdW are single points on those. These calculations missed our marks against measured monolayers, as their changes of work function are off by 69 to 87%, mostly too negative, and their energies are unchecked. A second, harder search of 55 random layers found a packing over 0.1 eV lower for 3 of them, by up to 0.3 eV (16%). It moved their changes of work function, which depend strongly on the packing, by about 0.14 eV (12%) on average, and by up to 1.6 eV."], "members": [{"member": "R = ethyl", "note": "A proton has passed between the cell's heads, which hold 0 and 2 acidic H, so the equation gives only their average form.", "rev-vdW-DF2": -1.56, "r²SCAN+rVV10": -1.6, "optB88-vdW": -1.56, "BEEF-vdW": -1.5}, {"member": "R = butyl", "note": "A proton has passed between the cell's heads, which hold 0 and 2 acidic H, so the equation gives only their average form.", "rev-vdW-DF2": -1.59, "r²SCAN+rVV10": -1.63, "optB88-vdW": -1.58, "BEEF-vdW": -1.52}, {"member": "R = 1H,1H,2H,2H-perfluorohexyl", "note": "A proton has passed between the cell's heads, which hold 0 and 2 acidic H, so the equation gives only their average form.", "rev-vdW-DF2": 0.12, "r²SCAN+rVV10": 0.1, "optB88-vdW": 0.13, "BEEF-vdW": 0.2}, {"member": "R = pentafluorophenyl", "note": "Protons moved as it relaxed. In each cell the molecules have given 3 to the face, where by the equation they give 2. The values are of the relaxed structure.", "rev-vdW-DF2": -0.09, "r²SCAN+rVV10": -0.13, "optB88-vdW": -0.07, "BEEF-vdW": 0.02}, {"member": "R = phenyl", "note": "A proton has passed between the cell's heads, which hold 0 and 2 acidic H, so the equation gives only their average form.", "rev-vdW-DF2": -1.78, "r²SCAN+rVV10": -1.83, "optB88-vdW": -1.78, "BEEF-vdW": -1.72}, {"member": "R = benzyl", "note": "A proton has passed between the cell's heads, which hold 0 and 2 acidic H, so the equation gives only their average form.", "rev-vdW-DF2": -1.54, "r²SCAN+rVV10": -1.58, "optB88-vdW": -1.54, "BEEF-vdW": -1.47}, {"member": "R = octyl", "note": "A proton has passed between the cell's heads, which hold 0 and 2 acidic H, so the equation gives only their average form.", "rev-vdW-DF2": -1.38, "r²SCAN+rVV10": -1.42, "optB88-vdW": -1.38, "BEEF-vdW": -1.31}, {"member": "R = 1H,1H,2H,2H-perfluorodecyl", "note": "A proton has passed between the cell's heads, which hold 0 and 2 acidic H, so the equation gives only their average form.", "rev-vdW-DF2": -0.17, "r²SCAN+rVV10": -0.2, "optB88-vdW": -0.17, "BEEF-vdW": -0.1}, {"member": "R = 11-aminoundecyl", "note": "A proton has passed between the cell's heads, which hold 0 and 2 acidic H, so the equation gives only their average form.", "rev-vdW-DF2": -1.36, "r²SCAN+rVV10": -1.4, "optB88-vdW": -1.36, "BEEF-vdW": -1.29}, {"member": "R = 11-hydroxyundecyl", "note": "A proton has passed between the cell's heads, which hold 0 and 2 acidic H, so the equation gives only their average form.", "rev-vdW-DF2": -1.37, "r²SCAN+rVV10": -1.42, "optB88-vdW": -1.37, "BEEF-vdW": -1.31}, {"member": "R = undec-10-enyl", "note": "A proton has passed between the cell's heads, which hold 0 and 2 acidic H, so the equation gives only their average form.", "rev-vdW-DF2": -1.18, "r²SCAN+rVV10": -1.21, "optB88-vdW": -1.18, "BEEF-vdW": -1.12}, {"member": "R = undecyl", "note": "A proton has passed between the cell's heads, which hold 0 and 2 acidic H, so the equation gives only their average form.", "rev-vdW-DF2": -1.34, "r²SCAN+rVV10": -1.38, "optB88-vdW": -1.33, "BEEF-vdW": -1.27}, {"member": "R = 12,12,12-trifluorododecyl", "note": "A proton has passed between the cell's heads, which hold 0 and 2 acidic H, so the equation gives only their average form.", "rev-vdW-DF2": -0.76, "r²SCAN+rVV10": -0.79, "optB88-vdW": -0.76, "BEEF-vdW": -0.69}, {"member": "R = biphenyl-4-yl", "note": "A proton has passed between the cell's heads, which hold 0 and 2 acidic H, so the equation gives only their average form.", "rev-vdW-DF2": -1.85, "r²SCAN+rVV10": -1.9, "optB88-vdW": -1.86, "BEEF-vdW": -1.79}, {"member": "R = dodecyl", "note": "A proton has passed between the cell's heads, which hold 0 and 2 acidic H, so the equation gives only their average form.", "rev-vdW-DF2": -1.35, "r²SCAN+rVV10": -1.39, "optB88-vdW": -1.34, "BEEF-vdW": -1.28}, {"member": "R = octadecyl", "note": "A proton has passed between the cell's heads, which hold 0 and 2 acidic H, so the equation gives only their average form.", "rev-vdW-DF2": -1.5, "r²SCAN+rVV10": -1.54, "optB88-vdW": -1.49, "BEEF-vdW": -1.43}], "agreement": {"margin": 0.3, "all methods": {"on_each_member's_sign": {"agree": 13, "disagree": 0, "too_close_to_tell": 3}, "on_each_pair's_order": {"agree": 69, "disagree": 0, "too_close_to_tell": 51}}, "r²SCAN+rVV10 against rev-vdW-DF2": {"on_each_member's_sign": {"agree": 13, "disagree": 0, "too_close_to_tell": 3}, "on_each_pair's_order": {"agree": 69, "disagree": 0, "too_close_to_tell": 51}, "mean_difference": -0.0387, "mean_absolute_difference_as_percent_of_the_mean_size": 3.3, "mean_absolute_difference_in_changes_between_members_as_percent_of_their_mean_size": 1.3}, "optB88-vdW against rev-vdW-DF2": {"on_each_member's_sign": {"agree": 13, "disagree": 0, "too_close_to_tell": 3}, "on_each_pair's_order": {"agree": 69, "disagree": 0, "too_close_to_tell": 51}, "mean_difference": 0.00375, "mean_absolute_difference_as_percent_of_the_mean_size": 0.4, "mean_absolute_difference_in_changes_between_members_as_percent_of_their_mean_size": 1.2}, "BEEF-vdW against rev-vdW-DF2": {"on_each_member's_sign": {"agree": 13, "disagree": 0, "too_close_to_tell": 3}, "on_each_pair's_order": {"agree": 69, "disagree": 0, "too_close_to_tell": 51}, "mean_difference": 0.07, "mean_absolute_difference_as_percent_of_the_mean_size": 5.9, "mean_absolute_difference_in_changes_between_members_as_percent_of_their_mean_size": 1.6}}}]}